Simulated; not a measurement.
{"material": "C2/m As₂Te₃(001) on R-3m La₂GeI₂(0001)", "family": "junctions of semiconductors and insulators", "design": {"substrate": "La2GeI2", "film": "As2Te3", "fit": 1}, "method": "One abrupt interface between two stoichiometric slabs in vacuum, at 0 K, with the film strained to the substrate. Indices are on the axes of each space group's standard setting. Each crystal was relaxed beforehand in r²SCAN+rVV10 in VASP. The learned potential PET-MAD ranked its faces and endings, and with D3 chose the arrangement, and but for magnetic metals and some other magnets set the film's thinning and inner displacements and each slab's far face, which DFT holds as they are. r²SCAN+rVV10 in our DFT code (PAW, 480 eV, dipole correction) relaxed up to 6 Å on each side of the interface, and the same atoms of each slab alone, for up to three pairs of endings. The values are those of the pair with the highest work of separation less the cost of its two cuts, which is the potential's less what the bare slabs gain in DFT. Band edges are those of the unstrained bulk crystals in HSE06, plus any spin–orbit shift from r²SCAN in VASP, lined up by the atoms' potentials in each slab's middle, and followed to the interface along any field there.", "check_against_measurements": {"summary": "The valence offsets were compared with published measurements on 103 pairs, whatever face was measured, and the conduction offsets on 40, many of them derived from measured gaps. They were 0.91 and 0.93 eV off (root mean square). Half of the valence offsets were within 0.38 eV, but 19 missed by over 1 eV, and the worst by 3.9 eV. Sorted afterwards, those with a face that is said to be made neutral by a partly filled plane, or with a warning of a field, did no better than predicting no change, and those with a gap of over 6 eV were about 1.2 eV off. The work and the dipole are unchecked. About a fifth of the library was added after this comparison: most of its magnets, ordered alloys and semimetals, every crystal of over 24 atoms, and those with Pr, Nd or a noble gas.", "properties": {"valence offset": {"bar": "missed, with a mean error in a change of 0.92 eV, against a bar of 0.35 and 1.76 for predicting no change", "least_change_taken_as_resolved": "0.95 eV"}, "conduction offset": {"bar": "missed, with a mean error in a change of 0.70 eV, against a bar of 0.35 and 1.42 for predicting no change", "least_change_taken_as_resolved": "0.95 eV"}}}, "known_limit": "Our DFT code often warns that a k-mesh, which is shifted off Γ, lacks the crystal's symmetry. For 107 bulk crystals with that warning, the HSE06 gaps were within 0.1 eV of VASP's. Its effect on the slabs is untested.", "warnings": ["Spin–orbit coupling may close or invert As₂Te₃'s gap, which these edges don't allow for, so they may be out by a few tenths of an eV.", "Nothing tests how far the two crystals would react in time, or whether this interface could be grown. Other faces, endings or oxygen contents can give very different values."], "substrate": {"formula": "La2GeI2", "space_group": "R-3m", "lattice_lengths_A": [4.477, 4.477, 32.445], "face": "(0001)", "cells_in_the_ending": 1, "outer_planes_before_relaxing": "I, La at 2.1 Å", "on_the_relaxed_bare_face": "each element's outermost atom lies at a depth of 0.0 Å for I, 2.1 Å for La and 3.8 Å for Ge", "hse06_gap_eV": 0.64, "r2scan_rvv10_gap_without_spin_orbit_coupling_eV": 0.61, "spin_orbit_coupling_included": true, "bare_ionisation_energy_eV": 5.1, "bare_electron_affinity_eV": 4.47}, "film": {"formula": "As2Te3", "space_group": "C2/m", "lattice_lengths_A": [14.653, 4.022, 10.022], "face": "(001)", "cells_in_the_ending": 1, "outer_planes_before_relaxing": "As, Te at 1.0 Å, Te at 1.5 Å, As at 3.0 Å", "on_the_relaxed_bare_face": "each element's outermost atom lies at a depth of 0.0 Å for As and 0.9 Å for Te", "note": "The lattice lengths are the unstrained crystal's, and the bare levels the strained film's.", "hse06_gap_eV": 0.67, "r2scan_rvv10_gap_without_spin_orbit_coupling_eV": 0.57, "spin_orbit_coupling_included": true, "bare_ionisation_energy_eV": 4.83, "bare_electron_affinity_eV": 4.16}, "fit": "3 cells of As₂Te₃(001) on 5 of La₂GeI₂(0001), with [1-10] along [10-10], in 86.8 Å² and 165 atoms; the film is strained by +3.1% and −4.8% in the plane and +1.8% along its normal", "values": {"valence_offset_eV": 0.27, "conduction_offset_eV": 0.3, "work_of_separation_J_per_m2": 0.22, "shortest_distance_across_A": 3.64, "interface_dipole_eV": -0.01, "alignment": "staggered (type II), with the lower conduction edge in La₂GeI₂ and the higher valence edge in As₂Te₃"}, "standard_errors": {}, "definitions": {"valence_offset_eV": "The film's valence edge less the substrate's.", "conduction_offset_eV": "The film's conduction edge less the substrate's.", "work_of_separation_J_per_m2": "The energy to part the interface into two relaxed slabs, with the film still strained.", "shortest_distance_across_A": "The shortest distance between an atom of the substrate and one of the film.", "interface_dipole_eV": "How far joining raises the film's levels against the substrate's, from where a common vacuum level puts them."}, "search": ["the learned potential PET-MAD, with D3's dispersion, relaxed 32 placings, and has a work of separation of 0.23 J/m² for this one", "La₂GeI₂ ends, before relaxing and in one cell of its face, in I, La at 2.1 Å", "As₂Te₃ ends, before relaxing and in one cell of its face, in As, Te at 1.0 Å, Te at 1.5 Å, As at 3.0 Å"], "other_endings": [], "bonding": "shortest distance across 3.64 Å (As–I, the film's atom first); contacts within 1.17 times their covalent radii and 0.7 Å of both atoms' shortest: none", "structure": {"cell_A": [[0.0, 7.755, 0.0], [-11.193, -3.877, 0.0], [0.0, 0.0, 76.8]], "symbols": "I La Ge La I I La Ge La I I La Ge La I I La Ge La I I La Ge La I I La Ge La I I La Ge La I I La Ge La I I La Ge La I I La Ge La I I La Ge La I I La Ge La I I La Ge La I I La Ge La I I La Ge La I As Te Te As Te Te As Te Te As As Te Te As Te Te As Te Te As As Te Te As Te Te As Te Te As As Te Te As Te Te As Te Te As As Te Te As Te Te As Te Te As As Te Te As Te Te As Te Te As As Te Te As Te Te As Te Te As As Te Te As Te Te As Te Te As As Te Te As Te Te As Te Te As", "substrate_atoms": 75, "positions_from_the_learned_potential_A": [[-6.72, 3.88, 7.83], [-6.72, 1.29, 9.91], [-8.96, 2.59, 11.58], [-6.72, 3.88, 13.27], [-6.72, 1.29, 15.33], [-8.95, 2.58, 18.67], [-8.95, 0.0, 20.73], [-6.72, 1.29, 22.41], [-8.95, 2.58, 24.08], [-8.95, 0.0, 26.14], [-6.72, 1.29, 29.48], [-8.95, 2.58, 31.55], [-8.95, -0.0, 33.23], [-6.71, 1.29, 34.92], [-8.96, 2.6, 37.0], [-2.24, 3.88, 7.83], [-2.24, 1.29, 9.91], [-4.48, 2.59, 11.58], [-2.24, 3.88, 13.27], [-2.24, 1.29, 15.33], [-4.48, 2.58, 18.67], [-4.48, 0.0, 20.73], [-2.24, 1.29, 22.41], [-4.48, 2.58, 24.08], [-4.48, 0.0, 26.14], [-2.24, 1.29, 29.48], [-4.48, 2.58, 31.55], [-4.48, -0.0, 33.23], [-2.24, 1.31, 34.9], [-4.47, 2.56, 37.02], [-4.48, 0.01, 7.83], [-4.48, 5.17, 9.91], [-6.72, -1.29, 11.58], [-4.48, -0.0, 13.27], [-4.48, 5.17, 15.33], [-6.72, -1.29, 18.67], [-6.72, 3.88, 20.73], [-4.48, 5.17, 22.41], [-6.72, -1.29, 24.08], [-6.72, 3.88, 26.14], [-4.48, 5.17, 29.48], [-6.72, -1.29, 31.55], [-6.72, 3.87, 33.23], [-4.48, 5.15, 34.89], [-6.71, -1.34, 36.97], [-8.96, 0.01, 7.83], [-8.96, -2.58, 9.91], [-0.0, 2.59, 11.58], [-8.95, -0.0, 13.27], [-8.95, -2.58, 15.33], [-0.0, 2.58, 18.67], [-11.19, -3.88, 20.73], [-8.95, -2.58, 22.41], [-0.0, 2.58, 24.08], [-11.19, -3.88, 26.14], [-8.95, -2.58, 29.48], [-11.19, -1.29, 31.55], [-0.0, -0.0, 33.22], [-8.96, -2.59, 34.9], [-11.17, -1.29, 36.99], [-0.0, 0.01, 7.83], [-0.0, 5.17, 9.91], [-2.24, 6.47, 11.58], [-0.0, 7.75, 13.27], [-11.19, 1.29, 15.33], [-2.24, 6.46, 18.67], [-2.24, 3.88, 20.73], [-11.19, 1.29, 22.41], [-2.24, 6.46, 24.08], [-2.24, 3.88, 26.14], [-0.0, 5.17, 29.48], [-2.24, 6.46, 31.55], [-2.24, 3.88, 33.22], [-11.18, 1.29, 34.9], [-2.25, 6.47, 36.91], [-0.52, 6.48, 68.97], [-10.95, -2.85, 68.03], [-10.21, 0.9, 67.54], [-1.94, 0.88, 66.07], [-1.21, 3.24, 64.91], [-0.4, 6.98, 64.31], [-10.88, -2.25, 63.16], [-10.1, 0.25, 61.68], [-1.85, 1.41, 61.21], [-1.12, 3.72, 60.16], [-0.34, 7.22, 58.87], [-10.81, -2.09, 57.83], [-10.02, 1.66, 57.35], [-1.78, 1.58, 55.87], [-1.03, 3.99, 54.75], [-0.23, -0.0, 54.11], [-10.67, -1.47, 52.99], [-9.9, 1.04, 51.51], [-1.64, 2.19, 51.04], [-0.92, 4.51, 49.99], [-0.13, 0.25, 48.7], [-10.61, -1.3, 47.66], [-2.35, -0.14, 47.18], [-1.57, 2.36, 45.7], [-0.86, 4.74, 44.54], [-0.04, 0.74, 43.96], [-10.5, -0.78, 42.79], [-9.7, 1.79, 41.4], [-1.5, 2.95, 40.83], [-0.68, 5.25, 39.92], [-4.26, 0.01, 68.97], [-3.49, 2.32, 68.03], [-2.75, 6.07, 67.54], [-5.68, 2.17, 66.07], [-4.94, 4.53, 64.91], [-4.13, 0.52, 64.31], [-3.41, 2.92, 63.16], [-2.64, 5.42, 61.68], [-5.58, 2.7, 61.21], [-4.85, 5.01, 60.16], [-4.07, 0.76, 58.87], [-3.35, 3.08, 57.83], [-2.55, 6.83, 57.35], [-5.51, 2.87, 55.87], [-4.76, 5.28, 54.75], [-3.96, 1.29, 54.11], [-3.21, 3.7, 52.99], [-2.43, 6.2, 51.51], [-5.37, 3.49, 51.04], [-4.65, 5.8, 49.99], [-3.86, 1.55, 48.7], [-3.14, 3.87, 47.66], [-6.08, 1.15, 47.18], [-5.3, 3.66, 45.7], [-4.59, 6.05, 44.54], [-3.77, 2.04, 43.94], [-3.04, 4.4, 42.77], [-2.22, 6.96, 41.32], [-5.23, 4.26, 40.81], [-4.45, -1.18, 39.89], [-7.99, 1.31, 68.97], [-7.22, 3.61, 68.03], [-6.48, -0.4, 67.54], [-9.41, 3.46, 66.07], [-8.67, -1.93, 64.91], [-7.87, 1.81, 64.31], [-7.14, 4.21, 63.16], [-6.37, -1.04, 61.68], [-9.31, 3.99, 61.21], [-8.59, -1.45, 60.16], [-7.8, 2.05, 58.87], [-7.08, 4.37, 57.83], [-6.29, 0.36, 57.35], [-9.24, 4.16, 55.87], [-8.49, -1.18, 54.75], [-7.69, 2.58, 54.11], [-6.94, 4.99, 52.99], [-6.17, -0.26, 51.51], [-9.1, -2.98, 51.04], [-8.38, -0.66, 49.99], [-7.6, 2.84, 48.7], [-6.88, 5.16, 47.66], [-9.81, 2.44, 47.18], [-9.03, -2.81, 45.7], [-8.32, -0.42, 44.54], [-7.49, 3.34, 43.94], [-6.77, -2.06, 42.77], [-5.99, 0.52, 41.3], [-8.96, -2.22, 40.8], [-8.22, 0.11, 39.9]], "relaxed_positions_A": [[-6.72, 3.88, 7.83], [-6.72, 1.29, 9.91], [-8.96, 2.59, 11.58], [-6.72, 3.88, 13.27], [-6.72, 1.29, 15.33], [-8.95, 2.58, 18.67], [-8.95, 0.0, 20.73], [-6.72, 1.29, 22.41], [-8.95, 2.58, 24.08], [-8.95, 0.0, 26.14], [-6.72, 1.29, 29.48], [-8.95, 2.58, 31.55], [-8.95, -0.0, 33.23], [-6.71, 1.29, 34.92], [-8.96, 2.6, 36.99], [-2.24, 3.88, 7.83], [-2.24, 1.29, 9.91], [-4.48, 2.59, 11.58], [-2.24, 3.88, 13.27], [-2.24, 1.29, 15.33], [-4.48, 2.58, 18.67], [-4.48, 0.0, 20.73], [-2.24, 1.29, 22.41], [-4.48, 2.58, 24.08], [-4.48, 0.0, 26.14], [-2.24, 1.29, 29.48], [-4.48, 2.58, 31.55], [-4.48, -0.0, 33.23], [-2.24, 1.31, 34.9], [-4.47, 2.57, 36.99], [-4.48, 0.01, 7.83], [-4.48, 5.17, 9.91], [-6.72, -1.29, 11.58], [-4.48, 0.0, 13.27], [-4.48, 5.17, 15.33], [-6.72, -1.29, 18.67], [-6.72, 3.88, 20.73], [-4.48, 5.17, 22.41], [-6.72, -1.29, 24.08], [-6.72, 3.88, 26.14], [-4.48, 5.17, 29.48], [-6.72, -1.29, 31.55], [-6.72, 3.87, 33.23], [-4.48, 5.15, 34.89], [-6.71, -1.33, 36.94], [-8.96, 0.01, 7.83], [-8.96, -2.58, 9.91], [-0.0, 2.59, 11.58], [-8.95, 0.0, 13.27], [-8.95, -2.58, 15.33], [0.0, 2.58, 18.67], [-11.19, -3.88, 20.73], [-8.95, -2.58, 22.41], [0.0, 2.58, 24.08], [-11.19, -3.88, 26.14], [-8.95, -2.58, 29.48], [-11.19, -1.29, 31.55], [-0.0, -0.0, 33.22], [-8.96, -2.59, 34.9], [-11.18, -1.29, 36.97], [-0.0, 0.01, 7.83], [-0.0, 5.17, 9.91], [-2.24, 6.47, 11.58], [0.0, 7.75, 13.27], [-11.19, 1.29, 15.33], [-2.24, 6.46, 18.67], [-2.24, 3.88, 20.73], [-11.19, 1.29, 22.41], [-2.24, 6.46, 24.08], [-2.24, 3.88, 26.14], [0.0, 5.17, 29.48], [-2.24, 6.46, 31.55], [-2.23, 3.88, 33.22], [-11.18, 1.29, 34.91], [-2.25, 6.48, 36.9], [-0.52, 6.55, 68.95], [-10.95, -2.78, 68.02], [-10.21, 0.97, 67.52], [-1.94, 0.95, 66.05], [-1.21, 3.32, 64.9], [-0.4, 7.06, 64.29], [-10.87, -2.18, 63.14], [-10.1, 0.32, 61.66], [-1.85, 1.48, 61.19], [-1.12, 3.8, 60.14], [-0.34, 7.3, 58.85], [-10.81, -2.01, 57.82], [-10.02, 1.73, 57.33], [-1.78, 1.65, 55.85], [-1.03, 4.06, 54.73], [-0.23, 0.07, 54.09], [-10.67, -1.39, 52.97], [-9.9, 1.11, 51.49], [-1.64, 2.27, 51.02], [-0.92, 4.58, 49.97], [-0.13, 0.33, 48.68], [-10.61, -1.23, 47.65], [-2.35, -0.07, 47.16], [-1.57, 2.44, 45.68], [-0.83, 4.78, 44.48], [-0.07, 0.77, 43.99], [-10.51, -0.79, 42.79], [-9.7, 1.76, 41.44], [-1.51, 2.93, 40.83], [-0.7, 5.23, 39.95], [-4.25, 0.09, 68.95], [-3.49, 2.39, 68.02], [-2.75, 6.14, 67.52], [-5.67, 2.24, 66.05], [-4.94, 4.61, 64.9], [-4.13, 0.6, 64.29], [-3.41, 2.99, 63.14], [-2.64, 5.49, 61.66], [-5.58, 2.77, 61.19], [-4.85, 5.09, 60.14], [-4.07, 0.83, 58.85], [-3.35, 3.16, 57.82], [-2.55, 6.9, 57.33], [-5.51, 2.94, 55.85], [-4.76, 5.35, 54.73], [-3.96, 1.37, 54.09], [-3.21, 3.78, 52.97], [-2.43, 6.28, 51.49], [-5.37, 3.56, 51.02], [-4.65, 5.87, 49.97], [-3.86, 1.62, 48.68], [-3.14, 3.94, 47.65], [-6.08, 1.22, 47.16], [-5.3, 3.73, 45.68], [-4.56, 6.08, 44.48], [-3.8, 2.07, 43.98], [-3.05, 4.39, 42.77], [-2.22, 6.93, 41.35], [-5.24, 4.24, 40.8], [-4.46, -1.2, 39.91], [-7.99, 1.38, 68.95], [-7.22, 3.69, 68.02], [-6.48, -0.32, 67.52], [-9.41, 3.54, 66.05], [-8.67, -1.85, 64.9], [-7.86, 1.89, 64.29], [-7.14, 4.28, 63.14], [-6.37, -0.97, 61.66], [-9.31, 4.07, 61.19], [-8.58, -1.37, 60.14], [-7.8, 2.13, 58.85], [-7.08, 4.45, 57.82], [-6.28, 0.44, 57.33], [-9.24, 4.24, 55.85], [-8.49, -1.11, 54.73], [-7.69, 2.66, 54.09], [-6.94, 5.07, 52.97], [-6.16, -0.18, 51.49], [-9.1, -2.9, 51.02], [-8.38, -0.59, 49.97], [-7.59, 2.91, 48.68], [-6.87, 5.23, 47.65], [-9.81, 2.52, 47.16], [-9.03, -2.73, 45.68], [-8.29, -0.39, 44.48], [-7.52, 3.38, 43.97], [-6.77, -2.07, 42.76], [-5.98, 0.49, 41.35], [-8.96, -2.23, 40.8], [-8.23, 0.1, 39.93]], "largest_force_eV_per_A": 0.051}, "run_times": ["structure search with the learned potential PET-MAD and D3 (165 atoms): 327 s on 16 vCPUs (AMD EPYC).", "r²SCAN+rVV10 potentials and edges of a bulk crystal in our DFT code, 2 runs (5 to 10 atoms): 5 to 6 s each on 16 vCPUs (AMD EPYC).", "HSE06 band edges of a bulk crystal in our DFT code, 2 runs (5 to 10 atoms): 9 to 19 s each on 16 vCPUs (AMD EPYC).", "r²SCAN+rVV10 relaxation of a slab in our DFT code, 3 runs (75 to 165 atoms): 47 to 887 s each on 16 vCPUs (AMD EPYC, Intel Xeon).", "r²SCAN+rVV10 single point of a slab in our DFT code, 3 runs (75 to 165 atoms): 83 to 509 s each on 16 vCPUs (AMD EPYC)."]}